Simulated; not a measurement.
{"material": "P6/mmm VB₂(10-12) on Fm-3m PbSe(100)", "family": "metals on semiconductors and insulators", "design": {"substrate": "PbSe", "film": "VB2", "fit": 1}, "method": "One abrupt interface between two stoichiometric slabs in vacuum, at 0 K, with the film strained to the substrate. Indices are on the axes of each space group's standard setting. Each crystal was relaxed beforehand in r²SCAN+rVV10 in VASP. The learned potential PET-MAD ranked its faces and endings, and with D3 chose the arrangement, and but for magnetic metals and some other magnets set the film's thinning and inner displacements and each slab's far face, which DFT holds as they are. r²SCAN+rVV10 in our DFT code (PAW, 480 eV, dipole correction) relaxed up to 6 Å on each side of the interface, and the same atoms of each slab alone, for up to three pairs of endings. The values are those of the pair with the highest work of separation less the cost of its two cuts, which is the potential's less what the bare slabs gain in DFT. Band edges are those of the unstrained bulk crystals in HSE06, plus any spin–orbit shift, lined up by the atoms' potentials in each slab's middle, and followed to the interface along any field there. The spin–orbit shifts of PbSe are HSE06's own, on that build. They're how far the whole zone's edges move, against the mean potential, when the coupling is turned on.", "check_against_measurements": {"summary": "The barriers were compared with published measurements on 249 pairs, whatever face was measured and with a pair's two barriers related by its measured gap, and were 0.45 eV off for electrons and 0.53 for holes (root mean square), with the largest misses on wide gaps. Their differences between two substrates under one metal beat predicting none, though for electrons only narrowly without the gaps of over 5 eV, but those between two metals on one substrate didn't: they were 0.44 eV off against 0.38, though 70% of those measured at 0.2 eV or more had the right sign. The works were compared with those of 62 pairs, mostly from liquid drops on ceramics or glass and then raised by 28% (the median by which the solid metals' calculated surface energies exceed their liquids' measured surface tensions), and were 0.76 J/m² too high on average, most of all on nitrides, SiC and diamond, and their differences were worse than predicting none (1.04 against 0.54 J/m²). The dipole is unchecked. Where two metals' barriers were calculated to differ by 0.65 eV or more, the measured difference was typically a third of that, so a ranking of metals is the calculation's, and may not hold in real contacts. The 25 electron barriers that were calculated at 0.6 eV or less, with 1.5 eV or more for holes, were 0.5 eV too low on average. About a fifth of the library was added after this comparison: most of its magnets, ordered alloys and semimetals, every crystal of over 24 atoms, and those with Pr, Nd or a noble gas. Eleven electron barriers with those metals, seven of them Cr's, were then 0.77 eV off, or 0.43 without Cr on BN, which was 2.2 eV too low. Three more were stopped unfinished.", "properties": {"electron barrier": {"bar": "missed, with an error in a change of substrate of 0.63 eV, against a bar of 0.40 and 1.31 for predicting no change", "least_change_taken_as_resolved": "0.65 eV"}, "hole barrier": {"bar": "missed, with an error in a change of substrate of 0.80 eV, against a bar of 0.40 and 1.71 for predicting no change", "least_change_taken_as_resolved": "0.8 eV"}}, "failed": {"a barrier's change between two metals on one substrate": "an error of 0.44 eV, against a bar of 0.40 and 0.38 for predicting no change", "work of separation": "an error in a change of 1.04 J/m², against a bar of 0.45 and 0.54 for predicting no change"}}, "known_limit": "Against measurements of liquid metals on crystals with a gap, this method's works of separation did worse than predicting no change. They are those of ideal, clean faces, and can be many times the measured ones, above all on diamond, SiC and nitrides. Our DFT code often warns that a k-mesh, which is shifted off Γ, lacks the crystal's symmetry. For 107 bulk crystals with that warning, the HSE06 gaps were within 0.1 eV of VASP's. Its effect on the slabs is untested.", "warnings": ["Nothing tests how far the two crystals would react in time, or whether this interface could be grown. Other faces, endings or oxygen contents can give very different values."], "caution": "Some of these results are doubtful; see the notes after them.", "substrate": {"formula": "PbSe", "space_group": "Fm-3m", "lattice_lengths_A": [6.145, 6.145, 6.145], "face": "(100)", "cells_in_the_ending": 1, "outer_planes_before_relaxing": "PbSe, PbSe at 3.1 Å", "on_the_relaxed_bare_face": "each element's outermost atom lies at a depth of 0.0 Å for Se and 0.1 Å for Pb", "hse06_gap_eV": 0.15, "r2scan_rvv10_gap_without_spin_orbit_coupling_eV": 0.57, "spin_orbit_coupling_included": true, "bare_ionisation_energy_eV": 4.51, "bare_electron_affinity_eV": 4.36}, "film": {"formula": "VB2", "space_group": "P6/mmm", "lattice_lengths_A": [2.986, 2.986, 3.008], "face": "(10-12)", "cells_in_the_ending": 1, "outer_planes_before_relaxing": "V, B at 0.4 Å, B at 0.9 Å, V at 1.3 Å", "on_the_relaxed_bare_face": "each element's outermost atom lies at a depth of 0.0 Å for V and 0.3 Å for B", "note": "The lattice lengths are the unstrained crystal's, and the bare levels the strained film's.", "bare_work_function_eV": 3.87}, "fit": "2 cells of VB₂(10-12) on 2 of PbSe(100), with [10-1-1] along [001], in 37.8 Å² and 80 atoms; the film is strained by +2.9% and +2.7% in the plane and −0.6% along its normal", "values": {"electron_barrier_eV": null, "hole_barrier_eV": null, "work_of_separation_J_per_m2": 2.15, "shortest_distance_across_A": 2.54, "interface_dipole_eV": null}, "standard_errors": {"electron_barrier_eV": null, "hole_barrier_eV": null, "interface_dipole_eV": null}, "definitions": {"electron_barrier_eV": "The substrate's conduction edge less the Fermi level.", "hole_barrier_eV": "The Fermi level less the substrate's valence edge.", "work_of_separation_J_per_m2": "The energy to part the interface into two relaxed slabs, with the film still strained.", "shortest_distance_across_A": "The shortest distance between an atom of the substrate and one of the film.", "interface_dipole_eV": "How far joining raises the film's levels against the substrate's, from where a common vacuum level puts them.", "standard_errors": "Rough allowances for tied endings, a field in a slab, charge in r²SCAN's bands or a semimetal's gap on the k-mesh. They aren't statistical, and leave out the method's own error."}, "search": ["the learned potential PET-MAD, with D3's dispersion, relaxed 32 placings of 2 pairs of endings, and has a work of separation of 2.43 J/m² for this one", "PbSe ends, before relaxing and in one cell of its face, in PbSe, PbSe at 3.1 Å", "VB₂ ends, before relaxing and in one cell of its face, in V, B at 0.4 Å, B at 0.9 Å, V at 1.3 Å"], "other_endings": null, "bonding": "shortest distance across 2.54 Å (V–Se, the film's atom first); contacts within 1.17 times their covalent radii and 0.7 Å of both atoms' shortest: V–Se 13.2 per nm² at 2.54–2.57 Å, V–Pb 7.9 per nm² at 2.94–3.01 Å", "structure": {"cell_A": [[4.345, 4.345, 0.0], [-4.345, 4.345, 0.0], [0.0, 0.0, 46.08]], "symbols": "Pb Se Pb Se Pb Se Pb Se Pb Se Pb Se Pb Se Pb Se Pb Se Pb Se Pb Se Pb Se Pb Se Pb Se Pb Se Pb Se B B V B B V B B V B B V B B V B B V B B V B B V B B V B B V B B V B B V B B V B B V B B V B B V", "substrate_atoms": 32, "positions_from_the_learned_potential_A": [[2.17, 2.17, 6.57], [-0.0, 8.68, 6.54], [4.34, 4.34, 9.44], [2.17, 2.17, 9.45], [2.17, 2.17, 12.65], [0.0, 0.0, 12.65], [0.0, 0.0, 15.72], [2.17, 2.17, 15.72], [2.17, 2.17, 18.8], [0.0, 0.0, 18.8], [0.0, 0.0, 21.87], [2.17, 2.17, 21.87], [2.22, 2.24, 24.82], [-0.05, 8.63, 24.93], [-3.42, 5.23, 27.91], [-1.31, 7.34, 28.73], [2.17, 6.52, 6.57], [-0.0, 4.34, 6.54], [-0.0, 4.34, 9.44], [2.17, 6.51, 9.45], [-2.17, 2.17, 12.65], [0.0, 4.35, 12.65], [0.0, 4.35, 15.72], [-2.17, 2.17, 15.72], [-2.17, 2.17, 18.8], [0.0, 4.35, 18.8], [0.0, 4.35, 21.87], [-2.17, 2.17, 21.87], [2.14, 6.48, 24.88], [-0.01, 4.31, 24.83], [-0.17, 4.14, 28.25], [1.89, 6.18, 27.95], [1.32, 3.44, 39.53], [0.82, 5.11, 39.32], [-0.71, 3.59, 38.77], [1.95, 6.24, 38.61], [-2.96, 3.51, 38.16], [1.95, 4.06, 37.55], [0.28, 2.4, 37.16], [-0.25, 4.04, 36.72], [-1.89, 2.4, 36.31], [0.84, 5.13, 35.87], [0.29, 6.75, 35.45], [0.82, 2.93, 35.03], [-0.82, 1.3, 34.6], [-1.37, 2.92, 34.17], [1.34, 5.64, 33.74], [-0.29, 4.0, 33.31], [-0.85, 5.62, 32.86], [-0.3, 1.81, 32.49], [2.4, 4.52, 31.98], [1.85, 6.14, 31.55], [0.19, 4.48, 31.26], [-1.36, 2.93, 30.71], [-1.93, 4.51, 30.38], [0.88, 7.32, 29.97], [-0.85, 5.61, 39.53], [-1.36, 7.28, 39.32], [-2.88, 5.76, 38.77], [-0.22, 8.41, 38.61], [-0.78, 1.34, 38.16], [-0.23, 6.23, 37.55], [-1.89, 4.57, 37.16], [-2.43, 6.21, 36.72], [-4.06, 4.58, 36.31], [-1.34, 7.3, 35.87], [2.46, 4.58, 35.45], [-1.36, 5.11, 35.03], [-2.99, 3.47, 34.6], [-3.54, 5.1, 34.18], [-0.83, 7.81, 33.73], [-2.47, 6.17, 33.31], [1.33, 3.44, 32.86], [-2.48, 3.99, 32.49], [0.23, 6.7, 31.97], [-0.29, 8.34, 31.59], [-1.94, 6.7, 31.16], [-3.53, 5.11, 30.67], [0.22, 2.37, 30.38], [3.03, 5.17, 29.97]], "relaxed_positions_A": [[2.17, 2.17, 6.57], [-0.0, 8.68, 6.54], [4.34, 4.34, 9.44], [2.17, 2.17, 9.45], [2.17, 2.17, 12.65], [0.0, 0.0, 12.65], [0.0, 0.0, 15.72], [2.17, 2.17, 15.72], [2.17, 2.17, 18.8], [0.0, 0.0, 18.8], [0.0, 0.0, 21.87], [2.17, 2.17, 21.87], [2.22, 2.22, 24.83], [-0.06, 8.64, 24.92], [-3.47, 5.17, 27.93], [-1.33, 7.31, 28.75], [2.17, 6.52, 6.57], [-0.0, 4.34, 6.54], [-0.0, 4.34, 9.44], [2.17, 6.51, 9.45], [-2.17, 2.17, 12.65], [0.0, 4.35, 12.65], [0.0, 4.35, 15.72], [-2.17, 2.17, 15.72], [-2.17, 2.17, 18.8], [0.0, 4.35, 18.8], [0.0, 4.35, 21.87], [-2.17, 2.17, 21.87], [2.17, 6.51, 24.85], [-0.03, 4.32, 24.84], [0.06, 4.35, 28.33], [2.07, 6.36, 27.92], [1.3, 3.42, 39.55], [0.79, 5.08, 39.33], [-0.73, 3.56, 38.79], [1.93, 6.22, 38.62], [-2.98, 3.48, 38.18], [1.92, 4.04, 37.57], [0.25, 2.38, 37.17], [-0.28, 4.01, 36.73], [-1.91, 2.38, 36.32], [0.81, 5.1, 35.89], [0.26, 6.73, 35.47], [0.79, 2.91, 35.04], [-0.83, 1.29, 34.61], [-1.38, 2.91, 34.19], [1.34, 5.64, 33.74], [-0.29, 4.0, 33.33], [-0.85, 5.62, 32.88], [-0.31, 1.82, 32.51], [2.41, 4.53, 31.99], [1.85, 6.15, 31.56], [0.19, 4.48, 31.27], [-1.35, 2.95, 30.72], [-1.93, 4.52, 30.4], [0.89, 7.32, 29.98], [-0.87, 5.59, 39.55], [-1.38, 7.26, 39.33], [-2.9, 5.74, 38.79], [-0.25, 8.39, 38.62], [-0.81, 1.31, 38.18], [-0.25, 6.21, 37.57], [-1.92, 4.55, 37.17], [-2.45, 6.19, 36.73], [-4.08, 4.55, 36.32], [-1.36, 7.28, 35.89], [2.43, 4.55, 35.47], [-1.38, 5.08, 35.04], [-3.01, 3.46, 34.61], [-3.55, 5.09, 34.2], [-0.85, 7.79, 33.75], [-2.47, 6.16, 33.33], [1.33, 3.44, 32.88], [-2.48, 3.98, 32.51], [0.23, 6.7, 31.99], [-0.29, 8.35, 31.61], [-1.94, 6.7, 31.18], [-3.53, 5.11, 30.68], [0.23, 2.36, 30.4], [3.03, 5.18, 29.98]], "largest_force_eV_per_A": 0.035}, "notes_on_the_results": {"warnings": ["Spin–orbit coupling may close or invert PbSe's gap, so its edges may be out by a few tenths of an eV.", "The Fermi level has reached r²SCAN's own conduction band, whose carriers hold it back, so the barriers are less sure. The edges are read just behind the relaxed atoms.", "The joined cell has rearranged, moving an atom of Se in PbSe by 1.4 Å, and another search could end elsewhere.", "The comparison with measurements had no search of the whole zone, and took every spin–orbit shift from r²SCAN, so it doesn't test how the edges of PbSe are found here."], "why_null": "Values of electron_barrier_eV, hole_barrier_eV, interface_dipole_eV and other_endings that aren't known to be sound are left out."}, "run_times": ["structure search with the learned potential PET-MAD and D3 (80 atoms): 165 s on 16 vCPUs (AMD EPYC).", "r²SCAN+rVV10 potentials and edges of a bulk crystal in our DFT code (2 atoms): 4 s on 16 vCPUs (AMD EPYC).", "HSE06 band edges of a bulk crystal in our DFT code (2 atoms): 6 s on 16 vCPUs (AMD EPYC).", "r²SCAN+rVV10 relaxation of a slab in our DFT code, 5 runs (32 to 80 atoms): 38 to 339 s each on 16 vCPUs (AMD EPYC, Intel Xeon).", "r²SCAN+rVV10 single point of a slab in our DFT code, 5 runs (32 to 80 atoms): 30 to 209 s each on 16 vCPUs (AMD EPYC, Intel Xeon).", "HSE06 band edges of PbSe, at listed points and over the zone, in our DFT code (2 atoms): 9 s on 16 vCPUs (Intel Xeon).", "HSE06 band edges of PbSe over the zone, without and with spin–orbit coupling, each started from r²SCAN, in our DFT code (2 atoms): 41 s on 16 vCPUs (Intel Xeon)."]}